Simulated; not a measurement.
{"material": "R-3m HgIn(11-20) on Fm-3m SrSe(100)", "family": "metals on semiconductors and insulators", "design": {"substrate": "SrSe", "film": "HgIn", "fit": 1}, "method": "One abrupt interface between two stoichiometric slabs in vacuum, at 0 K, with the film strained to the substrate. Indices are on the axes of each space group's standard setting. Each crystal was relaxed beforehand in r²SCAN+rVV10 in VASP. The learned potential PET-MAD ranked its faces and endings, and with D3 chose the arrangement, and but for magnetic metals and some other magnets set the film's thinning and inner displacements and each slab's far face, which DFT holds as they are. r²SCAN+rVV10 in our DFT code (PAW, 480 eV, dipole correction) relaxed up to 6 Å on each side of the interface, and the same atoms of each slab alone, for up to three pairs of endings. The values are those of the pair with the highest work of separation less the cost of its two cuts, which is the potential's less what the bare slabs gain in DFT. Band edges are those of the unstrained bulk crystals in HSE06, plus any spin–orbit shift from r²SCAN in VASP, lined up by the atoms' potentials in each slab's middle, and followed to the interface along any field there.", "check_against_measurements": {"summary": "The barriers were compared with published measurements on 249 pairs, whatever face was measured and with a pair's two barriers related by its measured gap, and were 0.45 eV off for electrons and 0.53 for holes (root mean square), with the largest misses on wide gaps. Their differences between two substrates under one metal beat predicting none, though for electrons only narrowly without the gaps of over 5 eV, but those between two metals on one substrate didn't: they were 0.44 eV off against 0.38, though 70% of those measured at 0.2 eV or more had the right sign. The works were compared with those of 62 pairs, mostly from liquid drops on ceramics or glass and then raised by 28% (the median by which the solid metals' calculated surface energies exceed their liquids' measured surface tensions), and were 0.76 J/m² too high on average, most of all on nitrides, SiC and diamond, and their differences were worse than predicting none (1.04 against 0.54 J/m²). The dipole is unchecked. Where two metals' barriers were calculated to differ by 0.65 eV or more, the measured difference was typically a third of that, so a ranking of metals is the calculation's, and may not hold in real contacts. The 25 electron barriers that were calculated at 0.6 eV or less, with 1.5 eV or more for holes, were 0.5 eV too low on average. About a fifth of the library was added after this comparison: most of its magnets, ordered alloys and semimetals, every crystal of over 24 atoms, and those with Pr, Nd or a noble gas. Eleven electron barriers with those metals, seven of them Cr's, were then 0.77 eV off, or 0.43 without Cr on BN, which was 2.2 eV too low. Three more were stopped unfinished.", "properties": {"electron barrier": {"bar": "missed, with an error in a change of substrate of 0.63 eV, against a bar of 0.40 and 1.31 for predicting no change", "least_change_taken_as_resolved": "0.65 eV"}, "hole barrier": {"bar": "missed, with an error in a change of substrate of 0.80 eV, against a bar of 0.40 and 1.71 for predicting no change", "least_change_taken_as_resolved": "0.8 eV"}}, "failed": {"a barrier's change between two metals on one substrate": "an error of 0.44 eV, against a bar of 0.40 and 0.38 for predicting no change", "work of separation": "an error in a change of 1.04 J/m², against a bar of 0.45 and 0.54 for predicting no change"}}, "known_limit": "Against measurements of liquid metals on crystals with a gap, this method's works of separation did worse than predicting no change. They are those of ideal, clean faces, and can be many times the measured ones, above all on diamond, SiC and nitrides. Our DFT code often warns that a k-mesh, which is shifted off Γ, lacks the crystal's symmetry. For 107 bulk crystals with that warning, the HSE06 gaps were within 0.1 eV of VASP's. Its effect on the slabs is untested.", "warnings": ["Nothing tests how far the two crystals would react in time, or whether this interface could be grown. Other faces, endings or oxygen contents can give very different values."], "caution": "Some of these results are doubtful; see the notes after them.", "substrate": {"formula": "SrSe", "space_group": "Fm-3m", "lattice_lengths_A": [6.251, 6.251, 6.251], "face": "(100)", "cells_in_the_ending": 1, "outer_planes_before_relaxing": "SrSe, SrSe at 3.1 Å", "on_the_relaxed_bare_face": "each element's outermost atom lies at a depth of 0.0 Å for Se and 0.1 Å for Sr", "hse06_gap_eV": 2.94, "r2scan_rvv10_gap_without_spin_orbit_coupling_eV": 2.6, "spin_orbit_coupling_included": true, "bare_ionisation_energy_eV": 4.91, "bare_electron_affinity_eV": 1.97}, "film": {"formula": "HgIn", "space_group": "R-3m", "lattice_lengths_A": [3.67, 3.67, 12.975], "face": "(11-20)", "cells_in_the_ending": 1, "outer_planes_before_relaxing": "HgIn, HgIn at 1.8 Å", "on_the_relaxed_bare_face": "each element's outermost atom lies at a depth of 0.0 Å for Hg and 0.3 Å for In", "note": "The lattice lengths are the unstrained crystal's, and the bare levels the strained film's.", "bare_work_function_eV": 4.08}, "fit": "2 cells of HgIn(11-20) on 3 of SrSe(100), with [2-201] along [001], in 58.6 Å² and 64 atoms; the film is strained by +4.3% and +2.2% in the plane and −4.7% along its normal", "values": {"electron_barrier_eV": 0.93, "hole_barrier_eV": 2.01, "work_of_separation_J_per_m2": 0.59, "shortest_distance_across_A": 2.9, "interface_dipole_eV": 1.18}, "standard_errors": {}, "definitions": {"electron_barrier_eV": "The substrate's conduction edge less the Fermi level.", "hole_barrier_eV": "The Fermi level less the substrate's valence edge.", "work_of_separation_J_per_m2": "The energy to part the interface into two relaxed slabs, with the film still strained.", "shortest_distance_across_A": "The shortest distance between an atom of the substrate and one of the film.", "interface_dipole_eV": "How far joining raises the film's levels against the substrate's, from where a common vacuum level puts them."}, "search": ["the learned potential PET-MAD, with D3's dispersion, relaxed 32 placings, and has a work of separation of 0.54 J/m² for this one", "SrSe ends, before relaxing and in one cell of its face, in SrSe, SrSe at 3.1 Å", "HgIn ends, before relaxing and in one cell of its face, in HgIn, HgIn at 1.8 Å"], "other_endings": [], "bonding": "shortest distance across 2.90 Å (In–Se, the film's atom first); contacts within 1.17 times their covalent radii and 0.7 Å of both atoms' shortest: In–Se 3.4 per nm² at 2.90–2.92 Å, Hg–Sr 6.8 per nm² at 3.29–3.75 Å", "structure": {"cell_A": [[4.42, 4.42, 0.0], [-8.84, 4.42, 0.0], [0.0, 0.0, 43.2]], "symbols": "Sr Se Sr Se Sr Se Sr Se Sr Se Sr Se Sr Se Sr Se Sr Se Sr Se Sr Se Sr Se Sr Se Sr Se Sr Se Sr Se Sr Se Sr Se Hg In Hg In Hg In Hg In Hg In Hg In Hg In Hg In Hg In Hg In Hg In Hg In Hg In Hg In", "substrate_atoms": 36, "positions_from_the_learned_potential_A": [[-2.21, 6.63, 7.26], [-4.42, 4.42, 7.18], [-4.42, 4.43, 10.3], [-2.21, 6.63, 10.33], [-2.21, 6.63, 13.44], [-4.42, 4.42, 13.44], [-4.42, 4.42, 16.56], [-2.21, 6.63, 16.56], [-2.21, 6.64, 19.67], [-4.42, 4.43, 19.71], [-4.42, 4.44, 22.84], [-2.2, 6.64, 22.73], [2.21, 2.21, 7.26], [0.0, 0.0, 7.18], [-8.84, 4.43, 10.3], [2.21, 2.21, 10.33], [-6.63, 6.63, 13.44], [-0.0, 0.0, 13.44], [-0.0, 0.0, 16.56], [2.21, 2.21, 16.56], [-6.62, 6.63, 19.67], [-0.0, 0.02, 19.71], [-8.8, 4.41, 22.85], [2.21, 2.25, 22.81], [-2.21, 2.21, 7.26], [0.0, 4.42, 7.18], [0.0, 4.43, 10.3], [-2.21, 2.21, 10.33], [-2.21, 2.21, 13.44], [0.0, 4.42, 13.44], [0.0, 4.42, 16.56], [-2.21, 2.21, 16.56], [-2.22, 2.21, 19.65], [0.01, 4.41, 19.68], [-0.03, 4.43, 22.76], [-2.21, 2.19, 22.76], [-1.62, 3.33, 36.02], [0.59, 5.54, 35.85], [2.81, 4.43, 34.24], [0.59, 2.22, 34.21], [-1.62, 3.32, 32.49], [0.59, 5.52, 32.45], [2.8, 4.42, 30.82], [0.59, 2.21, 30.82], [-0.96, 3.42, 28.77], [-4.0, 2.19, 28.67], [0.01, 1.46, 26.45], [2.16, 4.29, 27.8], [-0.75, 4.94, 25.89], [-2.62, 2.41, 25.62], [-6.04, 5.54, 36.02], [-3.83, 7.75, 35.85], [-1.61, 6.64, 34.24], [-3.83, 4.43, 34.21], [-6.04, 5.53, 32.49], [-3.83, 7.74, 32.45], [-1.62, 6.63, 30.82], [-3.83, 4.42, 30.82], [-5.85, 5.83, 28.96], [-3.68, 8.37, 29.05], [-4.99, 3.98, 26.32], [-2.86, 5.58, 28.1], [-3.35, 7.47, 25.82], [-6.15, 6.56, 25.7]], "relaxed_positions_A": [[-2.21, 6.63, 7.26], [-4.42, 4.42, 7.18], [-4.42, 4.43, 10.3], [-2.21, 6.63, 10.33], [-2.21, 6.63, 13.44], [-4.42, 4.42, 13.44], [-4.42, 4.42, 16.56], [-2.21, 6.63, 16.56], [-2.22, 6.64, 19.68], [-4.42, 4.42, 19.7], [-4.42, 4.43, 22.83], [-2.21, 6.63, 22.74], [2.21, 2.21, 7.26], [0.0, 0.0, 7.18], [-8.84, 4.43, 10.3], [2.21, 2.21, 10.33], [-6.63, 6.63, 13.44], [0.0, 0.0, 13.44], [0.0, 0.0, 16.56], [2.21, 2.21, 16.56], [-6.62, 6.63, 19.67], [-0.01, 0.01, 19.71], [-8.81, 4.42, 22.87], [2.2, 2.24, 22.8], [-2.21, 2.21, 7.26], [0.0, 4.42, 7.18], [0.0, 4.43, 10.3], [-2.21, 2.21, 10.33], [-2.21, 2.21, 13.44], [0.0, 4.42, 13.44], [0.0, 4.42, 16.56], [-2.21, 2.21, 16.56], [-2.22, 2.21, 19.66], [0.0, 4.41, 19.68], [-0.03, 4.44, 22.79], [-2.21, 2.19, 22.75], [-1.65, 3.33, 36.07], [0.57, 5.53, 35.91], [2.78, 4.43, 34.3], [0.56, 2.22, 34.27], [-1.65, 3.31, 32.54], [0.56, 5.52, 32.51], [2.77, 4.42, 30.88], [0.56, 2.21, 30.88], [-1.09, 3.27, 28.77], [-4.02, 2.26, 28.69], [-0.02, 1.25, 26.41], [1.94, 4.15, 27.87], [-0.61, 4.97, 25.99], [-2.45, 2.54, 25.63], [-6.07, 5.54, 36.07], [-3.85, 7.74, 35.91], [-1.64, 6.64, 34.3], [-3.86, 4.43, 34.27], [-6.07, 5.52, 32.54], [-3.86, 7.73, 32.51], [-1.65, 6.63, 30.88], [-3.86, 4.42, 30.88], [-5.82, 5.71, 28.92], [-3.81, 8.46, 29.02], [-4.86, 4.02, 26.23], [-2.75, 5.72, 28.18], [-3.23, 7.4, 25.78], [-6.15, 6.54, 25.68]], "largest_force_eV_per_A": 0.047}, "notes_on_the_results": {"warnings": ["The joined cell has rearranged, moving an atom of In in HgIn by 3.9 Å, and another search could end elsewhere.", "Alone, the slab of HgIn has rearranged, moving an atom of In by 3.1 Å, much as in the joined cell. Its bare levels are that slab's, and the work is measured against it.", "In the joined cell, through much of the slab of HgIn, some distances between neighbours have changed by about 0.7 Å beyond any strain, so it may no longer have the structure that is named."]}, "run_times": ["structure search with the learned potential PET-MAD and D3 (64 atoms): 102 s on 16 vCPUs (AMD EPYC).", "r²SCAN+rVV10 potentials and edges of a bulk crystal in our DFT code (2 atoms): 7 s on 16 vCPUs (Intel Xeon).", "HSE06 band edges of a bulk crystal in our DFT code (2 atoms): 6 s on 16 vCPUs (AMD EPYC).", "r²SCAN+rVV10 relaxation of a slab in our DFT code, 3 runs (28 to 64 atoms): 34 to 237 s each on 16 vCPUs (Intel Xeon).", "r²SCAN+rVV10 single point of a slab in our DFT code, 3 runs (28 to 64 atoms): 34 to 227 s each on 16 vCPUs (Intel Xeon)."]}